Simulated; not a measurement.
{"series": "Guests in place of Al at the (10-14) twin boundary of Al2O3 (corundum)", "what_changes": "the guest or its charge", "about": "These values are gathered from the members' own records, and the series may have further members that aren't given here. A pair of members is compared in the methods that have both. The methods disagree on it if two put it in opposite orders, each by more than any stated margin, and it's otherwise too close to tell if one is within that margin. Signs are counted likewise. A percentage is null where the mean size is within the margin. Agreement between methods doesn't show that they're right.", "quantities": [{"quantity": "segregation energy, in eV: the guest's lowest form at the boundary less its lowest in the bulk, so negative where it's bound", "methods_and_checks": ["r²SCAN relaxations, from a learned potential's search, with the other methods as single points on those structures, scaled to their own lattices. They're at 0 K, with one guest in a small periodic cell. DD-PBE0 is the dielectric-dependent hybrid, with 32.2% of exact exchange, from r²SCAN's ε∞ of the crystal. A guest is kept to its named sort of site, in the bulk too, though it may prefer another. In our tests on 5 cases in oxides, twice the area moved the lowest segregation energy by 0.07 eV on average (12% of the mean size, and at most 0.29 eV). Harder searches on other potentials found a form over 0.05 eV lower, in the bulk or at the boundary, in none of 12 random cases. Our segregation energies in oxides have no lab check, as we found no usable measurement."], "members": [{"member": "Ca in place of Al, at charge -1", "note": "The cell's two grains differ in potential. The zero is in the one at smaller z, and against the other every segregation energy would change by about -0.2 eV.", "r²SCAN": -1.99, "HSE06": -1.96, "DD-PBE0": -2.01, "PBEsol": -1.72}, {"member": "Y in place of Al, at charge 0", "r²SCAN": -2.16, "HSE06": -2.12, "DD-PBE0": -2.17, "PBEsol": -1.88}], "agreement": {"margin": 0.05, "all methods": {"on_each_member's_sign": {"agree": 2, "disagree": 0}, "on_each_pair's_order": {"agree": 1, "disagree": 0}}, "HSE06 against r²SCAN": {"on_each_member's_sign": {"agree": 2, "disagree": 0}, "on_each_pair's_order": {"agree": 1, "disagree": 0}, "mean_difference": 0.035, "mean_absolute_difference_as_percent_of_the_mean_size": 1.7, "mean_absolute_difference_in_changes_between_members_as_percent_of_their_mean_size": 5.9}, "DD-PBE0 against r²SCAN": {"on_each_member's_sign": {"agree": 2, "disagree": 0}, "on_each_pair's_order": {"agree": 1, "disagree": 0}, "mean_difference": -0.015, "mean_absolute_difference_as_percent_of_the_mean_size": 0.7, "mean_absolute_difference_in_changes_between_members_as_percent_of_their_mean_size": 5.9}, "PBEsol against r²SCAN": {"on_each_member's_sign": {"agree": 2, "disagree": 0}, "on_each_pair's_order": {"agree": 1, "disagree": 0}, "mean_difference": 0.275, "mean_absolute_difference_as_percent_of_the_mean_size": 13.3, "mean_absolute_difference_in_changes_between_members_as_percent_of_their_mean_size": 5.9}}}]}